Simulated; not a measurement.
{"series": "A film of polar (Pca2₁) HfO₂ (001), 8 cation planes thick, at the polar bulk's lattice, between RuAl(110) electrodes, polarised upwards, with one O moved from the film's outermost layer into the electrode", "what_changes": "the defect's depth, from the bottom", "about": "These values are gathered from the members' own records, and the series may have further members that aren't given here. A pair of members is compared in the methods that have both. The methods disagree on it if two put it in opposite orders, each by more than any stated margin, and it's otherwise too close to tell if one is within that margin. Signs are counted likewise. A percentage is null where the mean size is within the margin. Agreement between methods doesn't show that they're right.", "quantities": [{"quantity": "the energy to make the defect, in eV", "methods_and_checks": ["Each is a shorted, periodic stack at 0 K, relaxed in r²SCAN+rVV10 in VASP from one domain, with interfaces that the learned potential PET-MAD proposed. The other methods are single points on that structure. The electrodes are strained onto the film, by amounts and in cells that can differ between members. An alloy is one ordered arrangement. A stack with an electrode of pure Fe, Co or Ni has collinear spin, and any other has no spin, even if it's magnetic. A defect can trade electrons with the electrodes, and a charged one is then a sheet of charge, which can cost more than a dilute one would. Against measurements of which electrode takes more oxygen from Hf₀.₅Zr₀.₅O₂, three of four pairs are in the right order, which just misses our mark. TiN rightly comes before RuO₂, Mo and Pt, but W wrongly comes after Pt, by 0.3 eV (9%). Faces of nearly the same energy can have very different barriers, and the search can miss a lower one. Between HfO₂, Hf₀.₅Zr₀.₅O₂ and ZrO₂ on one electrode, beyond the usual shift between those films, 30% of the barriers differed by over 0.25 eV (14% of their mean), and the worst by 2.5 eV, which can reverse the change on switching. So such a difference may come from the face that was found, and not from the film or electrode."], "members": [{"member": "at the bottom face", "note": "There is one in 79 Å², and the emptied site is -1.4 Å above the bottom cation plane and the atom is -3.7 Å above the bottom cation plane.", "r²SCAN+rVV10": 2.23, "PBEsol": 2.24, "LDA": 2.12, "RPBE": 2.42}, {"member": "at the top face", "note": "There is one in 79 Å², and the emptied site is 17.7 Å above the bottom cation plane and the atom is 21.1 Å above the bottom cation plane. It has doubts on a distorted electrode.", "r²SCAN+rVV10": 2.39, "PBEsol": 2.26, "LDA": 2.05, "RPBE": 2.63}], "agreement": {"margin": 0.05, "all methods": {"on_each_member's_sign": {"agree": 2, "disagree": 0}, "on_each_pair's_order": {"agree": 0, "disagree": 1}}, "PBEsol against r²SCAN+rVV10": {"on_each_member's_sign": {"agree": 2, "disagree": 0}, "on_each_pair's_order": {"agree": 0, "disagree": 0, "too_close_to_tell": 1}, "mean_difference": -0.06, "mean_absolute_difference_as_percent_of_the_mean_size": 3.0, "mean_absolute_difference_in_changes_between_members_as_percent_of_their_mean_size": 87.5}, "LDA against r²SCAN+rVV10": {"on_each_member's_sign": {"agree": 2, "disagree": 0}, "on_each_pair's_order": {"agree": 0, "disagree": 1}, "mean_difference": -0.225, "mean_absolute_difference_as_percent_of_the_mean_size": 9.7, "mean_absolute_difference_in_changes_between_members_as_percent_of_their_mean_size": 143.8}, "RPBE against r²SCAN+rVV10": {"on_each_member's_sign": {"agree": 2, "disagree": 0}, "on_each_pair's_order": {"agree": 1, "disagree": 0}, "mean_difference": 0.215, "mean_absolute_difference_as_percent_of_the_mean_size": 9.3, "mean_absolute_difference_in_changes_between_members_as_percent_of_their_mean_size": 31.2}}}]}